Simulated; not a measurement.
{"formula": "Bi2RuO6", "space_group": "C2/m", "property": "orbital make-up of the electronic states", "method": {"name": "r²SCAN, with Löwdin's projections of the states", "program": "our DFT code", "known_error": "In our tests on 61 crystals, our DFT code and VASP agreed within 0.05 eV on a centre and 1 point on a share nine times in ten, but another choice of orbitals often changes a share by 10 to 60% of itself, and typically moves a centre by 0.1 eV, or by 0.3 for an early metal's d and 0.7 for a metal's p."}, "notes": ["Our DFT code projects the states on free atoms' orbitals, made orthogonal by Löwdin's method, and our own script averages over energy, so counts and shares are approximate.", "A shell's centre is the mean energy of the middle 80% of its filled states, over all its element's atoms, and its marks are the means around their 10% and 90% points. Its count includes its share of the bonds, so a formally empty shell has one too.", "What a shell has below the lowest energy that is counted, as in the 2s bands of N, O and F, is left out, so its count can be short.", "Energies are from the valence-band top, and states are counted down to −12 eV, or −17 for Bi 6s. A shell may have gaps between its marks, so its centre is a mean and needn't be a level. Weight in a distant band can pull a mark far out, and the centre too.", "The shares of the highest filled and the lowest empty state are means over any states that are degenerate with them. Those within 0.3 eV can differ, since a flatter band nearby can outweigh that state.", "The rest of the states lies in shells that aren't named, such as most elements' outer s, or in no orbital, as between the atoms. Most metals' empty p shells aren't projected on, so their neighbours' counts and shares take in part of that weight.", "These states are calculated without spin–orbit coupling, which would split Bi 6p.", "The remaining notes are on the crystal's structure and ground state.", "The ground state's band edges weren't searched for again with spin–orbit coupling, so its gap with that may be too wide. The ground state's two gaps alone don't show whether spin–orbit coupling has inverted the bands.", "The magnetic orders were compared without spin–orbit coupling, which is strong on Ru, and can change which is lowest.", "r²SCAN can choose the wrong magnetic order, or give one to a crystal that really has none."], "caution": "The crystal's structure or ground state is in some doubt; see the notes after the results.", "values": {"filled_shells": {"Bi 6s": {"electrons_per_atom": 1.8, "centre_eV": -8.83, "lower_mark_eV": -10.6, "upper_mark_eV": -1.5}, "Bi 6p": {"electrons_per_atom": 1.3, "centre_eV": -4.27, "lower_mark_eV": -6.5, "upper_mark_eV": -2.0}, "Ru 4d": {"electrons_per_atom": 5.5, "centre_eV": -5.17, "lower_mark_eV": -7.3, "upper_mark_eV": -0.8}, "O 2p": {"electrons_per_atom": 4.9, "centre_eV": -3.53, "lower_mark_eV": -6.8, "upper_mark_eV": -1.3}}, "shares_within_0.3_eV_of_the_valence_band_top_percent": {"O 2p": 56, "Ru 4d": 36, "Bi 6s": 4, "Bi 6p": 2, "the rest": 2}, "shares_within_0.3_eV_of_the_conduction_band_bottom_percent": {"O 2p": 46, "Ru 4d": 46, "Bi 6p": 4, "Bi 6s": 1, "the rest": 3}, "shares_of_the_highest_filled_state_percent": {"O 2p": 58, "Ru 4d": 31, "Bi 6s": 7, "Bi 6p": 2, "the rest": 2}, "shares_of_the_lowest_empty_state_percent": {"Ru 4d": 47, "O 2p": 45, "Bi 6p": 5, "the rest": 4}}, "structure": {"cell": {"a": 15.846, "b": 3.809, "c": 8.064, "beta": 102}, "sites": [["Bi", "4i", 0.1629, 0, 0.0712], ["Bi", "4i", 0.177, 0, 0.6068], ["Ru", "4i", 0.4977, 0, 0.2951], ["O", "4i", 0.0045, 0, 0.7016], ["O", "4i", 0.2312, 0, 0.3635], ["O", "4i", 0.2549, 0, 0.8826], ["O", "4i", 0.3887, 0, 0.1693], ["O", "4i", 0.4258, 0, 0.8363], ["O", "4i", 0.4222, 0, 0.4894]], "relaxed_in": "r²SCAN", "starting_structure": "a guess, made by putting other elements into another crystal's structure, and relaxing or resizing it with learned potentials"}, "ground_state": {"method": "r²SCAN", "program": "our DFT code", "energy_above_hull_meV_per_atom": 0, "magnetic_order": "antiferromagnetic"}, "notes_on_the_results": {"notes": ["The remaining notes are on the crystal's structure and ground state.", "Without a U, the gap in r²SCAN of a compound with moments on an open d shell can be several times too narrow."]}, "run_times": {"this_property": ["Our DFT code, r²SCAN single point with density of states (36 atoms, 80 k-points, 392-point k-mesh for the density of states, spin-polarised): 2.8 min on 16 vCPUs (AMD EPYC)."]}}